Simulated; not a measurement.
{"series": "Reactions of SiCl(CH3)3 in the gas: insertion at Si–CH3", "what_changes": "the other molecule", "about": "These values are gathered from the members' own records, and the series may have further members that aren't given here. A pair of members is compared in the methods that have both. The methods disagree on it if two put it in opposite orders, each by more than any stated margin, and it's otherwise too close to tell if one is within that margin. Signs are counted likewise. A percentage is null where the mean size is within the margin. Agreement between methods doesn't show that they're right.", "quantities": [{"quantity": "the reaction's enthalpy at 298 K, in kJ/mol", "methods_and_checks": ["Single points in def2-TZVPD in PySCF, on ωB97X-D3(BJ) structures (or in a few cases ωB97X-V's) that the learned potential OrbMol-v2 proposed, with harmonic thermal terms. Each is one reaction of free molecules in the gas, which was listed by rule, and the pair may react faster in another way. Against measurements on small molecules, ωB97M-V missed three of our five marks. Its reaction enthalpies are off by 7 kJ/mol on average (8%) in 27 cases with no transition metal, which passed, and by 20 (24%) in 14 with one, which missed. Its 16 rates of abstraction are off threefold on average, which passed. Its 12 other rates are off twentyfold, and their changes between like cases by 106%, which missed. The worst are its only two of transition metals: Ti(NMe2)4 with NH3 is ten million times too slow, for no known reason, and Fe(CO)4 with H2, which changes spin, 20,000 times too fast. Its 20 activation energies are off by 7 kJ/mol (42%), which missed. In that order CCSD(T), which lacks that Ti case, is off by 6%, 16%, elevenfold, eightfold and 21%. Four more cases have no calculated rate. Nearly all the rates are of silanes and germanes, and none is of Mo, W, Ru, Rh or Ir, nor of an exchange between centres, a silylation, an addition to an oxo or a transfer of O."], "members": [{"member": "SiCl(CH3)3 + GeH2 → CH3GeH2SiCl(CH3)CH3", "note": "Its own record has doubts.", "ωB97M-V": -137.7, "PW6B95-D3(BJ)": -144.9, "PBE0-D3(BJ)": -162.4, "r²SCAN-D4": -163.0}, {"member": "SiCl(CH3)3 + SiCl2 → CH3SiCl(CH3)SiCl2CH3", "note": "Its own record has doubts.", "ωB97M-V": -133.5, "PW6B95-D3(BJ)": -144.1, "PBE0-D3(BJ)": -162.6, "r²SCAN-D4": -159.5}, {"member": "SiCl(CH3)3 + SiF2 → CH3SiCl(CH3)SiF2CH3", "note": "Its own record has doubts.", "ωB97M-V": -110.5, "PW6B95-D3(BJ)": -126.9, "PBE0-D3(BJ)": -143.5, "r²SCAN-D4": -146.0}, {"member": "SiCl(CH3)3 + SiH2 → CH3SiH2SiCl(CH3)CH3", "note": "Its own record has doubts.", "ωB97M-V": -202.0, "PW6B95-D3(BJ)": -218.4, "PBE0-D3(BJ)": -232.6, "r²SCAN-D4": -234.0}, {"member": "SiCl(CH3)3 + SiHCl → CH3SiHClSiCl(CH3)CH3", "note": "Its own record has doubts.", "ωB97M-V": -173.8, "PW6B95-D3(BJ)": -186.6, "PBE0-D3(BJ)": -203.3, "r²SCAN-D4": -202.7}], "agreement": {"margin": 4.0, "all methods": {"on_each_member's_sign": {"agree": 5, "disagree": 0}, "on_each_pair's_order": {"agree": 9, "disagree": 0, "too_close_to_tell": 1}}, "PW6B95-D3(BJ) against ωB97M-V": {"on_each_member's_sign": {"agree": 5, "disagree": 0}, "on_each_pair's_order": {"agree": 9, "disagree": 0, "too_close_to_tell": 1}, "mean_difference": -12.7, "mean_absolute_difference_as_percent_of_the_mean_size": 8.4, "mean_absolute_difference_in_changes_between_members_as_percent_of_their_mean_size": 10.8}, "PBE0-D3(BJ) against ωB97M-V": {"on_each_member's_sign": {"agree": 5, "disagree": 0}, "on_each_pair's_order": {"agree": 9, "disagree": 0, "too_close_to_tell": 1}, "mean_difference": -29.4, "mean_absolute_difference_as_percent_of_the_mean_size": 19.4, "mean_absolute_difference_in_changes_between_members_as_percent_of_their_mean_size": 8.1}, "r²SCAN-D4 against ωB97M-V": {"on_each_member's_sign": {"agree": 5, "disagree": 0}, "on_each_pair's_order": {"agree": 9, "disagree": 0, "too_close_to_tell": 1}, "mean_difference": -29.5, "mean_absolute_difference_as_percent_of_the_mean_size": 19.5, "mean_absolute_difference_in_changes_between_members_as_percent_of_their_mean_size": 11.8}}}, {"quantity": "the enthalpy of the fastest path's highest saddle over the free reactants at 298 K, in kJ/mol", "methods_and_checks": ["Single points in def2-TZVPD in PySCF, on ωB97X-D3(BJ) structures (or in a few cases ωB97X-V's) that the learned potential OrbMol-v2 proposed, with harmonic thermal terms. Each is one reaction of free molecules in the gas, which was listed by rule, and the pair may react faster in another way. Against measurements on small molecules, ωB97M-V missed three of our five marks. Its reaction enthalpies are off by 7 kJ/mol on average (8%) in 27 cases with no transition metal, which passed, and by 20 (24%) in 14 with one, which missed. Its 16 rates of abstraction are off threefold on average, which passed. Its 12 other rates are off twentyfold, and their changes between like cases by 106%, which missed. The worst are its only two of transition metals: Ti(NMe2)4 with NH3 is ten million times too slow, for no known reason, and Fe(CO)4 with H2, which changes spin, 20,000 times too fast. Its 20 activation energies are off by 7 kJ/mol (42%), which missed. In that order CCSD(T), which lacks that Ti case, is off by 6%, 16%, elevenfold, eightfold and 21%. Four more cases have no calculated rate. Nearly all the rates are of silanes and germanes, and none is of Mo, W, Ru, Rh or Ir, nor of an exchange between centres, a silylation, an addition to an oxo or a transfer of O."], "members": [{"member": "SiCl(CH3)3 + GeH2 → CH3GeH2SiCl(CH3)CH3", "note": "Its own record has doubts.", "ωB97M-V": 81.1, "PW6B95-D3(BJ)": 67.1, "PBE0-D3(BJ)": 57.0, "r²SCAN-D4": 51.4}, {"member": "SiCl(CH3)3 + SiCl2 → CH3SiCl(CH3)SiCl2CH3", "note": "Its own record has doubts.", "ωB97M-V": 113.1, "PW6B95-D3(BJ)": 96.9, "PBE0-D3(BJ)": 84.3, "r²SCAN-D4": 85.0}, {"member": "SiCl(CH3)3 + SiF2 → CH3SiCl(CH3)SiF2CH3", "note": "Its own record has doubts.", "ωB97M-V": 153.9, "PW6B95-D3(BJ)": 134.2, "PBE0-D3(BJ)": 124.4, "r²SCAN-D4": 118.0}, {"member": "SiCl(CH3)3 + SiH2 → CH3SiH2SiCl(CH3)CH3", "note": "Its own record has doubts.", "ωB97M-V": 34.8, "PW6B95-D3(BJ)": 15.0, "PBE0-D3(BJ)": 5.1, "r²SCAN-D4": 2.6}, {"member": "SiCl(CH3)3 + SiHCl → CH3SiHClSiCl(CH3)CH3", "note": "Its own record has doubts.", "ωB97M-V": 68.0, "PW6B95-D3(BJ)": 50.6, "PBE0-D3(BJ)": 39.0, "r²SCAN-D4": 37.7}], "agreement": {"margin": 4.0, "all methods": {"on_each_member's_sign": {"agree": 4, "disagree": 0, "too_close_to_tell": 1}, "on_each_pair's_order": {"agree": 10, "disagree": 0}}, "PW6B95-D3(BJ) against ωB97M-V": {"on_each_member's_sign": {"agree": 5, "disagree": 0}, "on_each_pair's_order": {"agree": 10, "disagree": 0}, "mean_difference": -17.4, "mean_absolute_difference_as_percent_of_the_mean_size": 19.3, "mean_absolute_difference_in_changes_between_members_as_percent_of_their_mean_size": 5.3}, "PBE0-D3(BJ) against ωB97M-V": {"on_each_member's_sign": {"agree": 5, "disagree": 0}, "on_each_pair's_order": {"agree": 10, "disagree": 0}, "mean_difference": -28.2, "mean_absolute_difference_as_percent_of_the_mean_size": 31.3, "mean_absolute_difference_in_changes_between_members_as_percent_of_their_mean_size": 4.2}, "r²SCAN-D4 against ωB97M-V": {"on_each_member's_sign": {"agree": 4, "disagree": 0, "too_close_to_tell": 1}, "on_each_pair's_order": {"agree": 10, "disagree": 0}, "mean_difference": -31.2, "mean_absolute_difference_as_percent_of_the_mean_size": 34.6, "mean_absolute_difference_in_changes_between_members_as_percent_of_their_mean_size": 6.4}}}]}